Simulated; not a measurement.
{"formula": "Rb2GdP2S7", "space_group": "C2", "property": "magnetic ordering temperature, exchange couplings and magnons", "method": {"name": "r²SCAN+rVV10 fit to collinear orders' energies, with a classical Monte Carlo", "program": "The DFT code and UppASD 6.0.2", "known_error": "Our tests had too few crystals with such spins to give its error."}, "notes": ["These values belong to the calculated collinear order, which may well not be the real one, and another order would have others.", "The couplings are from the energies of collinear orders, with the relaxed crystal held. 11 runs were made, in cells of up to 48 atoms. The k-meshes have 8 to 15 points.", "The model leaves out anisotropy, which can hold a collinear order against a small gain.", "The Curie–Weiss temperature is much rougher than an ordering temperature, and can have the wrong sign where couplings compete.", "A coupling's neighbours are the number of such pairs that an atom of its first site has, on average.", "With the same couplings, quantum spins S would have mean-field and Curie–Weiss temperatures (S + 1)/S times as large as these classical ones.", "The model leaves out the spins' dipolar energy, which matters where they order at a few kelvin.", "The remaining notes are on the crystal's structure and ground state.", "The gap in r²SCAN+rVV10 is typically 20 to 30% too narrow, by our tests.", "r²SCAN+rVV10 can choose the wrong magnetic order, or give one to a crystal that really has none."], "caution": "Some of these results are doubtful; see the notes after them.", "values": {"curie_temperature_K": null, "mean_field_temperature_K": null, "curie_weiss_temperature_K": -0.43, "model_keeps_the_order": false, "magnon_bandwidth_meV": null, "mean_spins_with_what_they_induce_μB": {"Gd": 7.0}, "chief_couplings": [{"pair": "Gd–Gd", "distance_Å": 5.3, "neighbours": 2, "J_meV": -0.04}, {"pair": "Gd–Gd", "distance_Å": 6.75, "neighbours": 2, "J_meV": -0.05}, {"pair": "Gd–Gd", "distance_Å": 7.3, "neighbours": 1, "J_meV": 0.06}, {"pair": "Gd–Gd", "distance_Å": 8.71, "neighbours": 2, "J_meV": 0.0}]}, "structure": {"cell": {"a": 22.568, "b": 6.746, "c": 8.714, "beta": 79.75}, "sites": [["Rb", "4c", 0.0273, 0, 0.237], ["Rb", "4c", 0.1945, -0.0212, 0.6331], ["Gd", "4c", 0.1579, 0.4789, 0.0439], ["P", "4c", 0.0306, 0.4981, 0.8853], ["P", "4c", 0.2026, 0.0204, 0.2172], ["S", "4c", 0.0222, 0.499, 0.2754], ["S", "4c", 0.0814, 0.2495, 0.8936], ["S", "4c", 0.0834, 0.7402, 0.8991], ["S", "4c", 0.1525, 0.7735, 0.2824], ["S", "4c", 0.1578, 0.2601, 0.324], ["S", "4c", 0.2144, 0.4909, 0.7246], ["S", "4c", 0.2168, 0.0829, 0.9823]], "relaxed_in": "r²SCAN+rVV10", "starting_structure": "a guess, made by putting other elements into another crystal's structure, and relaxing or resizing it with learned potentials"}, "ground_state": {"method": "r²SCAN+rVV10", "program": "dft", "energy_above_hull_meV_per_atom": 5, "magnetic_order": "ferromagnetic", "kind_of_order_is_decided_in_this_method": false}, "notes_on_the_results": {"notes": ["They are fitted to E = −Σ J e·e over pairs of unit vectors, so a positive J favours parallel spins. There are 4 couplings, out to 8.7 Å, which take in those of longer bonds. The fit misses the energies by 0.00 meV per spin, where those energies span 0.20 meV per spin. One of the orders lies 0.13 meV per spin below the calculated order.", "All of one atom's couplings add up to: Gd −0.11 meV.", "Cooled in UppASD, the model ends in a spiral with a period of about 12 Å, 0.14 meV per spin below this order. In that state the Gd–Gd pairs at 5.30 Å that are parallel in this order have a mean cosine of −0.20, and the Gd–Gd pairs at 6.75 Å that are parallel in this order have a mean cosine of −0.92.", "In a classical Monte Carlo (UppASD) the cooled state orders at 0.23 K, against 0.65 K in mean field. Since that state isn't the collinear order that was calculated, neither of its temperatures is given as a value.", "The remaining notes are on the crystal's structure and ground state.", "The crystal's relaxation moved far from the starting structure.", "The magnetic order is undecided, since the lowest states are too close to rank with confidence.", "The gap depends on the order: in r²SCAN+rVV10 and on the same k-points, another state, with opposed spins and no net moment, has a gap that is 0.07 eV wider."]}, "run_times": {"this_property": ["r²SCAN+rVV10 single point, 11 runs (spin-polarised): from 8 s (24 atoms, 15 k-points) to 68 s (48 atoms, 12 k-points) on 16 vCPUs, summing to 5.3 min.", "UppASD, classical Heisenberg Monte Carlo temperature scan with the model's ground state (2 spins and 7 couplings per cell, supercells of some thousands of spins): 30 s on 16 vCPUs (AMD EPYC).", "Together these used 94 vCPU-minutes."]}}